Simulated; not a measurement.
{"formula": "Ba3Al4O9", "space_group": "P-1", "property": "effective masses", "method": {"name": "r²SCAN without spin–orbit coupling or phonons, as the bare bands' conductivity masses, averaged over each edge's carriers at 300 K", "program": "The DFT code and BoltzTraP2 26.3.1", "known_error": "We have no test on bands as narrow as its holes', whose masses depend strongly on the functional, and whose real carriers often hop as small polarons, while in our tests the electrons' masses of 12 semiconductors were 8% off HSE06's."}, "notes": ["A carrier's mass is the harmonic mean over directions.", "The distance to the next band is the least at one k-point, among the states within 0.1 eV of the edge.", "A density-of-states mass gives the effective density of states at 300 K, and can lie under the conductivity mass where a band isn't parabolic.", "Values are capped at 50 mₑ. A heavier mass is only rough, and the interpolation's noise can make it far too light.", "Coordinates of k are in the reciprocal axes of the conventional cell.", "The remaining notes are on the crystal's structure and ground state.", "The gap in r²SCAN is typically 20 to 30% too narrow, by our tests."], "values": {"electron_mass_mₑ": 0.47, "electron_masses_by_direction_mₑ": {"at 13° from the normal to the ac plane": 0.43, "at 24° from the normal to the ab plane": 0.46, "at 27° from a": 0.52}, "electron_density_of_states_mass_mₑ": 0.46, "effective_density_of_conduction_states_at_300_K_per_cm3": 7.8e+18, "conduction_bottom_at": "Γ", "distance_to_the_next_conduction_band_eV": 0.81, "hole_mass_mₑ": 11, "hole_masses_by_direction_mₑ": {"at 6° from a": 5.0, "at 12° from the normal to the ac plane": 20, "at 11° from the normal to the ab plane": "over 50"}, "hole_density_of_states_mass_mₑ": 9.5, "effective_density_of_valence_states_at_300_K_per_cm3": 7.4e+20, "valence_top_at": "near k = (0.45, 0.31, −0.06)", "distance_to_the_next_valence_band_eV": 0.02}, "structure": {"cell": {"a": 6.934, "b": 8.154, "c": 9.764, "alpha": 85.05, "beta": 73.61, "gamma": 73.7}, "sites": [["Ba", "2i", 0.0485, 0.0545, 0.1945], ["Ba", "2i", 0.1764, 0.5607, 0.1523], ["Ba", "2i", 0.3032, 0.2176, 0.4627], ["Al", "2i", 0.2607, 0.7221, 0.433], ["Al", "2i", 0.3338, 0.5581, 0.7323], ["Al", "2i", 0.414, 0.1848, 0.8057], ["Al", "2i", 0.4339, 0.8225, 0.9112], ["O", "2i", 0.0386, 0.7902, 0.371], ["O", "2i", 0.2044, 0.6995, 0.6196], ["O", "2i", 0.2317, 0.382, 0.7913], ["O", "2i", 0.2809, 0.0292, 0.8796], ["O", "2i", 0.2953, 0.6813, 0.8825], ["O", "2i", 0.3101, 0.2308, 0.1939], ["O", "2i", 0.3985, 0.5183, 0.3546], ["O", "2i", 0.4162, 0.7982, 0.0947], ["O", "2i", 0.4236, 0.8656, 0.3731]], "relaxed_in": "r²SCAN", "starting_structure": "a guess, made by putting other elements into another crystal's structure, and relaxing or resizing it with learned potentials"}, "ground_state": {"method": "r²SCAN", "program": "dft", "energy_above_hull_meV_per_atom": 0, "magnetic_order": "none"}, "notes_on_the_results": {"notes": ["Holes, whose edge lies at a point near k = (0.45, 0.31, −0.06): 5.03 mₑ at 6° from a, 20.3 at 12° from the normal to the ac plane and 57 at 11° from the normal to the ab plane, with a harmonic mean of 11.3. Their density-of-states mass, with all bands and valleys, is 9.52 mₑ. At the edge's own wavevector, the next band lies 0.16 eV lower. Among the states within 0.1 eV of the edge, that vertical distance falls to about 0.02 eV."]}, "run_times": {"this_property": ["r²SCAN single point with band energies, 6 runs (32 atoms, 24 k-points): from 8 s (bands at 1 k-point) to 42 s (bands at 320 k-points) on 16 vCPUs (AMD EPYC), summing to 2.8 min.", "BoltzTraP2, band interpolation and Boltzmann transport (32 atoms, 9 bands, 538 irreducible k-points): 7 s on 4 vCPUs (Intel Xeon).", "Together these used 46 vCPU-minutes."]}}